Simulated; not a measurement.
{"series": "On fluorinated rutile SnO₂(110), with 9.3 F per nm², one Sn atom takes one N₂H₄ after another", "what_changes": "their number", "about": "These values are gathered from the members' own records, and the series may have further members that aren't given here. A pair of members is compared in the methods that have both. The methods disagree on it if two put it in opposite orders, each by more than any stated margin, and it's otherwise too close to tell if one is within that margin. Signs are counted likewise. A percentage is null where the mean size is within the margin. Agreement between methods doesn't show that they're right.", "quantities": [{"quantity": "the energy to take up the last ligand, in eV", "methods_and_checks": ["A model of a step in thermal atomic layer etching. Materials and reagents are varied systematically, so this pair needn't be a known or workable etch. Each value is the energy of its equation's right side less the left, so a large positive one is a very unfavourable step. What isn't in square brackets is a gas. Each gas is the one written molecule, though some would condense or form dimers, as those of Al and Ga do strongly. Plane-wave PAW DFT, with no zero-point terms. Learned potentials proposed the structures, r²SCAN+rVV10 converged them, and any other method is a single point on those. RPBE has no dispersion term, so can put a state that dispersion binds, as it does a large adsorbed molecule, far too high. This sort of step hasn't been checked against measurements on surfaces. With two or more ligands on the atom, one search alone can miss a far lower form. "], "members": [{"member": "1", "note": "[surface] + N₂H₄ → [Sn with 1 N₂H₄]. With 1 N₂H₄, 1 of the surface's own F has gone to a new site, and that state's energy includes this, on which the methods can differ much. By a learned potential, the surface with 1 N₂H₄ on its Sn atom is metastable by about 0.4 eV. Its own record lists a doubt.", "r²SCAN+rVV10": -1.22, "HSE06-D3(BJ)": -1.1, "rev-vdW-DF2": -1.12, "RPBE": -0.24}, {"member": "2", "note": "[Sn with 1 N₂H₄] + N₂H₄ → [Sn with 2 N₂H₄]. With 1 N₂H₄, 1 of the surface's own F has gone to a new site, and that state's energy includes this, on which the methods can differ much. With 2 N₂H₄, 1 of the surface's own F has gone to a new site, and that state's energy includes this, on which the methods can differ much. By a learned potential, the surface with 2 N₂H₄ on its Sn atom is metastable by about 2.4 eV. Its own record lists a doubt.", "r²SCAN+rVV10": -0.01, "HSE06-D3(BJ)": 0.19, "rev-vdW-DF2": 0.1}]}, {"quantity": "the energy for the atom to leave with its ligands, in eV", "methods_and_checks": ["A model of a step in thermal atomic layer etching. Materials and reagents are varied systematically, so this pair needn't be a known or workable etch. Each value is the energy of its equation's right side less the left, so a large positive one is a very unfavourable step. What isn't in square brackets is a gas. Each gas is the one written molecule, though some would condense or form dimers, as those of Al and Ga do strongly. Plane-wave PAW DFT, with no zero-point terms. Learned potentials proposed the structures, r²SCAN+rVV10 converged them, and any other method is a single point on those. RPBE has no dispersion term, so can put a state that dispersion binds, as it does a large adsorbed molecule, far too high. This sort of step hasn't been checked against measurements on surfaces. With two or more ligands on the atom, one search alone can miss a far lower form. "], "members": [{"member": "1", "note": "[Sn with 1 N₂H₄] → [vacancy] + SnF₄(N₂H₄). With 1 N₂H₄, 1 of the surface's own F has gone to a new site, and that state's energy includes this, on which the methods can differ much. By a learned potential, the surface with 1 N₂H₄ on its Sn atom is metastable by about 0.4 eV. Its own record lists a doubt.", "r²SCAN+rVV10": 5.7, "HSE06-D3(BJ)": 5.53, "rev-vdW-DF2": 4.52, "RPBE": 1.97}, {"member": "2", "note": "[Sn with 2 N₂H₄] → [vacancy] + SnF₄(N₂H₄)₂. With 2 N₂H₄, 1 of the surface's own F has gone to a new site, and that state's energy includes this, on which the methods can differ much. By a learned potential, the surface with 2 N₂H₄ on its Sn atom is metastable by about 2.4 eV. Its own record lists a doubt.", "r²SCAN+rVV10": 4.32, "HSE06-D3(BJ)": 4.1, "rev-vdW-DF2": 3.22, "ωB97M-V": 4.41}]}, {"quantity": "the energy of the whole removal from this site, in eV", "methods_and_checks": ["A model of a step in thermal atomic layer etching. Materials and reagents are varied systematically, so this pair needn't be a known or workable etch. Each value is the energy of its equation's right side less the left, so a large positive one is a very unfavourable step. What isn't in square brackets is a gas. Each gas is the one written molecule, though some would condense or form dimers, as those of Al and Ga do strongly. Plane-wave PAW DFT, with no zero-point terms. Learned potentials proposed the structures, r²SCAN+rVV10 converged them, and any other method is a single point on those. RPBE has no dispersion term, so can put a state that dispersion binds, as it does a large adsorbed molecule, far too high. This sort of step hasn't been checked against measurements on surfaces. With two or more ligands on the atom, one search alone can miss a far lower form. "], "members": [{"member": "1", "note": "[surface] + N₂H₄ → [vacancy] + SnF₄(N₂H₄). Its own record lists a doubt.", "r²SCAN+rVV10": 4.48, "HSE06-D3(BJ)": 4.43, "rev-vdW-DF2": 3.4, "RPBE": 1.73, "ωB97M-V": 4.65}, {"member": "2", "note": "[surface] + 2 N₂H₄ → [vacancy] + SnF₄(N₂H₄)₂. Its own record lists a doubt.", "r²SCAN+rVV10": 3.09, "HSE06-D3(BJ)": 3.18, "rev-vdW-DF2": 2.19, "RPBE": 0.95, "ωB97M-V": 3.33}], "agreement": {"margin": 0.03, "all methods but RPBE": {"on_each_member's_sign": {"agree": 2, "disagree": 0}, "on_each_pair's_order": {"agree": 1, "disagree": 0}}, "all methods": {"on_each_member's_sign": {"agree": 2, "disagree": 0}, "on_each_pair's_order": {"agree": 1, "disagree": 0}}, "HSE06-D3(BJ) against r²SCAN+rVV10": {"on_each_member's_sign": {"agree": 2, "disagree": 0}, "on_each_pair's_order": {"agree": 1, "disagree": 0}, "mean_difference": 0.02, "mean_absolute_difference_as_percent_of_the_mean_size": 1.8, "mean_absolute_difference_in_changes_between_members_as_percent_of_their_mean_size": 10.1}, "rev-vdW-DF2 against r²SCAN+rVV10": {"on_each_member's_sign": {"agree": 2, "disagree": 0}, "on_each_pair's_order": {"agree": 1, "disagree": 0}, "mean_difference": -0.99, "mean_absolute_difference_as_percent_of_the_mean_size": 26.2, "mean_absolute_difference_in_changes_between_members_as_percent_of_their_mean_size": 12.9}, "ωB97M-V against r²SCAN+rVV10": {"on_each_member's_sign": {"agree": 2, "disagree": 0}, "on_each_pair's_order": {"agree": 1, "disagree": 0}, "mean_difference": 0.205, "mean_absolute_difference_as_percent_of_the_mean_size": 5.4, "mean_absolute_difference_in_changes_between_members_as_percent_of_their_mean_size": 5.0}, "RPBE against r²SCAN+rVV10": {"on_each_member's_sign": {"agree": 2, "disagree": 0}, "on_each_pair's_order": {"agree": 1, "disagree": 0}, "mean_difference": -2.45, "mean_absolute_difference_as_percent_of_the_mean_size": 64.6, "mean_absolute_difference_in_changes_between_members_as_percent_of_their_mean_size": 43.9}}}]}